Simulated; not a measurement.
{"formula": "YMg4Ni", "space_group": "Pmma", "property": "Bader charges", "method": {"name": "r²SCAN, with Bader's analysis of the density", "program": "our DFT code", "known_error": "In our tests on over 100 crystals, our DFT code's and VASP's mean charges of an element differed by 0.01 e in the median, and by about 0.3 e at most, in perchlorates, where our DFT code's match a calculation with all the electrons."}, "notes": ["Sites are numbered by element in the order of the structure's list, and are given only where an element's atoms differ by 0.05 e or more.", "A Bader charge is not an oxidation state: in a salt it's usually smaller, and in an alloy it also counts how the atoms share the space.", "Our own script averages the atoms' charges, and gives any maximum of the density on a bond between two like atoms of a non-metal or metalloid to those atoms.", "Electrons between the atoms, as in an electride, count as an atom's unless the density has a maximum there."], "structure": {"cell": {"a": 8.481, "b": 4.184, "c": 7.254}, "sites": [["Y", "2e", 0.25, 0, 0.4121], ["Mg", "2a", 0, 0, 0], ["Mg", "2f", 0.25, 0.5, 0.0482], ["Mg", "4j", 0.0656, 0.5, 0.6974], ["Ni", "2e", 0.25, 0, 0.7914]], "relaxed_in": "r²SCAN", "starting_structure": "a guess, made by putting other elements into a known structure and scaling its cell"}, "values": {"mean_charges_e": {"Y": 1.29, "Mg": 0.81, "Ni": -4.3}, "charges_of_unlike_sites_e": {"Mg1": 1.19, "Mg2": 0.38, "Mg3": 0.83}, "mean_basin_volumes_Å3": {"Y": 21.7, "Mg": 13.9, "Ni": 49.1}, "electrons_outside_the_atoms_per_formula_unit": 0.24}, "ground_state": {"method": "r²SCAN", "program": "our DFT code", "energy_above_hull_meV_per_atom": 18, "magnetic_order": "none"}, "notes_on_the_results": {"notes": ["The density has maxima away from the nuclei, whose 0.24 electrons per formula unit belong to no atom."]}, "run_times": {"this_property": ["Our DFT code, r²SCAN single point with Bader charges (12 atoms, 360 k-points): 15 s on 16 vCPUs (AMD EPYC)."]}}